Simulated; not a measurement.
{"series": "Adsorption of compounds of Ta on hydroxylated bixbyite Y₂O₃(111), with 3.1 bridging OH per nm²", "what_changes": "the ligands", "about": "These values are gathered from the members' own records, and the series may have further members that aren't given here. A pair of members is compared in the methods that have both. The methods disagree on it if two put it in opposite orders, each by more than any stated margin, and it's otherwise too close to tell if one is within that margin. Signs are counted likewise. A percentage is null where the mean size is within the margin. Agreement between methods doesn't show that they're right.", "quantities": [{"quantity": "adsorption energy, in eV", "methods_and_checks": ["Plane-wave PAW DFT, with one adsorbate in a periodic slab's cell. A learned potential proposed the poses, r²SCAN+rVV10 relaxed the best, and the other functionals took its lowest structure, which they relaxed again on metals and left as it was elsewhere, so another form may be lower in them. Each value is for the lowest structure found in which the adsorbate stays whole, counted from the clean slab and the free adsorbate, and is negative for binding. A member that reacted in every start, or in effect in its lowest structure, is missing. Reactions weren't searched for and no barrier was calculated, so a member with no remark on a lower product may be only metastable too. Members can also differ in their cell, as each one's coverage shows, and unlike surfaces in their slab's thickness and in how fully they're ended."], "members": [{"member": "TaCl5", "note": "0.5 per nm²; Ta bonded to the surface's O at 1.83 Å, with 1 O–H bond of the slab opened; the search also met a lower product of a reaction, at -4.62 eV in r²SCAN+rVV10; its class is unchecked against measurements", "r²SCAN+rVV10": -4.16, "rev-vdW-DF2": -3.63, "RPBE-D3": -3.51, "HSE06-D3": -4.52, "ωB97M-V": -4.34}, {"member": "Ta(NMe2)5", "note": "0.5 per nm²; Ta bonded to the surface's O at 2.26 Å; its class is unchecked against measurements", "r²SCAN+rVV10": -1.21, "rev-vdW-DF2": -0.79, "RPBE-D3": -1.01, "HSE06-D3": -1.49, "ωB97M-V": -1.34}, {"member": "Ta(NtBu)(NEt2)3", "note": "0.5 per nm²; H partly bonded to the surface's Y at 2.72 Å, hydrogen-bonded; its class is unchecked against measurements", "r²SCAN+rVV10": -1.49, "rev-vdW-DF2": -1.18, "RPBE-D3": -1.48, "HSE06-D3": -1.83, "ωB97M-V": -1.56}], "agreement": {"margin": 0.05, "all methods": {"on_each_member's_sign": {"agree": 3, "disagree": 0}, "on_each_pair's_order": {"agree": 3, "disagree": 0}}, "rev-vdW-DF2 against r²SCAN+rVV10": {"on_each_member's_sign": {"agree": 3, "disagree": 0}, "on_each_pair's_order": {"agree": 3, "disagree": 0}, "mean_difference": 0.42, "mean_absolute_difference_as_percent_of_the_mean_size": 18.4, "mean_absolute_difference_in_changes_between_members_as_percent_of_their_mean_size": 7.5}, "RPBE-D3 against r²SCAN+rVV10": {"on_each_member's_sign": {"agree": 3, "disagree": 0}, "on_each_pair's_order": {"agree": 3, "disagree": 0}, "mean_difference": 0.287, "mean_absolute_difference_as_percent_of_the_mean_size": 12.5, "mean_absolute_difference_in_changes_between_members_as_percent_of_their_mean_size": 21.7}, "HSE06-D3 against r²SCAN+rVV10": {"on_each_member's_sign": {"agree": 3, "disagree": 0}, "on_each_pair's_order": {"agree": 3, "disagree": 0}, "mean_difference": -0.327, "mean_absolute_difference_as_percent_of_the_mean_size": 14.3, "mean_absolute_difference_in_changes_between_members_as_percent_of_their_mean_size": 2.7}, "ωB97M-V against r²SCAN+rVV10": {"on_each_member's_sign": {"agree": 3, "disagree": 0}, "on_each_pair's_order": {"agree": 3, "disagree": 0}, "mean_difference": -0.127, "mean_absolute_difference_as_percent_of_the_mean_size": 5.5, "mean_absolute_difference_in_changes_between_members_as_percent_of_their_mean_size": 3.7}}}]}